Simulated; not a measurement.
{"formula": "GePoO4", "space_group": "I4_1/amd", "property": "band gap", "method": {"name": "HSE06, without phonons or spin–orbit coupling, but for the values that name the coupling", "program": "dft", "known_error": "We have no test against measurement on compounds of Po or At, and in our tests on 56 of Tl, Pb or Bi, HSE06 without spin–orbit coupling missed the measured gap by 0.5 eV on average, and was usually too wide."}, "notes": ["HSE06's band edges were sought on its k-mesh, at points where the ground state's bands lie at or near their edges, and where its own levels pointed to a narrower gap. So a place that symmetry doesn't fix is usually taken from those bands, and is only rough.", "The change that spin–orbit coupling makes to the gap is from HSE06 made self-consistent with it.", "In our tests on 16 gaps under 4 eV, HSE06 with the coupling was 0.2 eV narrower than measured on average, and it can be 1 eV narrower in an ionic crystal.", "Coordinates of k are in the reciprocal axes of the conventional cell.", "The remaining notes are on the crystal's structure and ground state.", "Nearly all the compounds of Po from which the hull is built are copies of like elements' compounds, so a missing competing phase is likelier than usual."], "structure": {"origin_choice": 2, "cell": {"a": 7.043, "c": 6.44}, "sites": [["Ge", "4a", 0, 0.75, 0.125], ["Po", "4b", 0, 0.25, 0.375], ["O", "16h", 0, 0.0681, 0.6888]], "relaxed_in": "r²SCAN", "starting_structure": "a guess, made by putting other elements into another crystal's structure, with its cell estimated from like compounds, by learned potentials and a fit to DFT's volumes"}, "values": {"band_gap_eV": 4.4, "gap_type": "indirect", "valence_top_at": "near k = (0.38, 0.38, 0)", "conduction_bottom_at": "near k = (0, 0, 0.32)", "least_direct_gap_eV": 4.74, "least_direct_gap_at": "near k = (0.41, 0.41, 0.39)", "band_gap_with_spin_orbit_eV": 3.48, "least_direct_gap_with_spin_orbit_eV": 3.57}, "ground_state": {"method": "r²SCAN", "program": "dft", "energy_above_hull_meV_per_atom": 36, "band_gap_eV": 3.73, "band_gap_with_spin_orbit_eV": 2.84, "magnetic_order": "none"}, "notes_on_the_results": {"notes": ["The remaining notes are on the crystal's structure and ground state.", "Another structure of this formula, one built by analogy with a form of ThGeO₄, in space group I4_1/a, lies 22 meV per atom below the crystal."]}, "run_times": {"this_property": ["HSE06 single point with band energies, 2 runs (12 atoms): 14 s (3×3×3 k-mesh, bands at 4 k-points) and 24 s (32 k-points, bands at 6 k-points) on 16 vCPUs (Intel Xeon).", "HSE06+SOC single point with band energies (12 atoms, 3×3×3 k-mesh, bands at 4 k-points): 3.7 min on 16 vCPUs (Intel Xeon).", "Together these used 69 vCPU-minutes."]}}